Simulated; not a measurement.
{"material": "Pm-3m HfIr₃(100) on P-4m2 CdZnTe₂(001) [zincblende (100)]", "family": "metals on semiconductors and insulators", "design": {"substrate": "CdZnTe2", "film": "HfIr3", "fit": 1}, "method": "One abrupt interface between two stoichiometric slabs in vacuum, at 0 K, with the film strained to the substrate. Indices are on the axes of each space group's standard setting. Each crystal was relaxed beforehand in r²SCAN+rVV10 in VASP. The learned potential PET-MAD ranked its faces and endings, and with D3 chose the arrangement, and but for magnetic metals and some other magnets set the film's thinning and inner displacements and each slab's far face, which DFT holds as they are. r²SCAN+rVV10 in our DFT code (PAW, 480 eV, dipole correction) relaxed up to 6 Å on each side of the interface, and the same atoms of each slab alone, for up to three pairs of endings. The values are those of the pair with the highest work of separation less the cost of its two cuts, which is the potential's less what the bare slabs gain in DFT. Band edges are those of the unstrained bulk crystals in HSE06, plus any spin–orbit shift from r²SCAN in VASP, lined up by the atoms' potentials in each slab's middle, and followed to the interface along any field there.", "check_against_measurements": {"summary": "The barriers were compared with published measurements on 249 pairs, whatever face was measured and with a pair's two barriers related by its measured gap, and were 0.45 eV off for electrons and 0.53 for holes (root mean square), with the largest misses on wide gaps. Their differences between two substrates under one metal beat predicting none, though for electrons only narrowly without the gaps of over 5 eV, but those between two metals on one substrate didn't: they were 0.44 eV off against 0.38, though 70% of those measured at 0.2 eV or more had the right sign. The works were compared with those of 62 pairs, mostly from liquid drops on ceramics or glass and then raised by 28% (the median by which the solid metals' calculated surface energies exceed their liquids' measured surface tensions), and were 0.76 J/m² too high on average, most of all on nitrides, SiC and diamond, and their differences were worse than predicting none (1.04 against 0.54 J/m²). The dipole is unchecked. Where two metals' barriers were calculated to differ by 0.65 eV or more, the measured difference was typically a third of that, so a ranking of metals is the calculation's, and may not hold in real contacts. The 25 electron barriers that were calculated at 0.6 eV or less, with 1.5 eV or more for holes, were 0.5 eV too low on average. About a fifth of the library was added after this comparison: most of its magnets, ordered alloys and semimetals, every crystal of over 24 atoms, and those with Pr, Nd or a noble gas. Eleven electron barriers with those metals, seven of them Cr's, were then 0.77 eV off, or 0.43 without Cr on BN, which was 2.2 eV too low. Three more were stopped unfinished.", "properties": {"electron barrier": {"bar": "missed, with an error in a change of substrate of 0.63 eV, against a bar of 0.40 and 1.31 for predicting no change", "least_change_taken_as_resolved": "0.65 eV"}, "hole barrier": {"bar": "missed, with an error in a change of substrate of 0.80 eV, against a bar of 0.40 and 1.71 for predicting no change", "least_change_taken_as_resolved": "0.8 eV"}}, "failed": {"a barrier's change between two metals on one substrate": "an error of 0.44 eV, against a bar of 0.40 and 0.38 for predicting no change", "work of separation": "an error in a change of 1.04 J/m², against a bar of 0.45 and 0.54 for predicting no change"}}, "warnings": ["Under this face, CdZnTe₂'s ordered cell has planes with unlike shares of Cd and Zn, where a random alloy's are alike. So its bare levels and the values belong to this ordering and ending, and needn't be the alloy's.", "CdZnTe₂ is a small ordered cell, which stands for a crystal whose mixed atoms are usually disordered. Its gap and band edges may differ from a random one's by a few tenths of an eV.", "Nothing tests how far the two crystals would react in time, or whether this interface could be grown. Other faces, endings or oxygen contents can give very different values."], "caution": "Some of these results are doubtful; see the notes after them.", "substrate": {"formula": "CdZnTe2", "space_group": "P-4m2", "lattice_lengths_A": [4.431, 4.431, 6.381], "face": "(001)", "cells_in_the_ending": 2, "outer_planes_before_relaxing": "Zn, Te₂ at 1.5 Å", "on_the_relaxed_bare_face": "each element's outermost atom lies at a depth of 0.0 Å for Zn, 0.0 Å for Te and 1.8 Å for Cd", "hse06_gap_eV": 1.53, "r2scan_rvv10_gap_without_spin_orbit_coupling_eV": 1.36, "spin_orbit_coupling_included": true, "bare_ionisation_energy_eV": 5.2, "bare_electron_affinity_eV": 3.67}, "film": {"formula": "HfIr3", "space_group": "Pm-3m", "lattice_lengths_A": [3.926, 3.926, 3.926], "face": "(100)", "cells_in_the_ending": 1, "outer_planes_before_relaxing": "Ir₂, HfIr at 2.0 Å", "on_the_relaxed_bare_face": "each element's outermost atom lies at a depth of 0.0 Å for Ir and 1.9 Å for Hf", "note": "The lattice lengths are the unstrained crystal's, and the bare levels the strained film's.", "bare_work_function_eV": 5.14}, "fit": "5 cells of HfIr₃(100) on 4 of CdZnTe₂(001), with [02-1] along [010], in 78.5 Å² and 124 atoms; the film is strained by +0.9% and +0.9% in the plane and −0.7% along its normal", "values": {"electron_barrier_eV": 1.05, "hole_barrier_eV": 0.48, "work_of_separation_J_per_m2": 2.53, "shortest_distance_across_A": 2.49, "interface_dipole_eV": 0.43}, "standard_errors": {}, "definitions": {"electron_barrier_eV": "The substrate's conduction edge less the Fermi level.", "hole_barrier_eV": "The Fermi level less the substrate's valence edge.", "work_of_separation_J_per_m2": "The energy to part the interface into two relaxed slabs, with the film still strained.", "shortest_distance_across_A": "The shortest distance between an atom of the substrate and one of the film.", "interface_dipole_eV": "How far joining raises the film's levels against the substrate's, from where a common vacuum level puts them."}, "search": ["the learned potential PET-MAD, with D3's dispersion, relaxed 32 placings of 2 pairs of endings, and has a work of separation of 2.48 J/m² for this one", "CdZnTe₂(001) is made neutral by a partly filled outer plane, and ends, before relaxing and in 2 cells of its face, in Zn, Te₂ at 1.5 Å", "HfIr₃ ends, before relaxing and in one cell of its face, in Ir₂, HfIr at 2.0 Å", "CdZnTe₂'s indices are on its ordered cell's axes, and its (001) is the (100) face of its parent zincblende"], "other_endings": ["in the same DFT with HfIr₃ ending in HfIr, Ir₂ at 2.0 Å, which ranks 0.49 J/m² behind: electron barrier 0.66 eV, hole barrier 0.87 eV, dipole +0.50 eV and work of separation 2.01 J/m², with a bare work function of 4.83 eV for HfIr₃ and Ir–Zn nearest across (its joined cell's furthest atom, of Te, moved 1.84 Å; less sure, for a rearranged joined cell and a rearranged bare slab)"], "bonding": "shortest distance across 2.49 Å (Ir–Zn, the film's atom first); contacts within 1.17 times their covalent radii and 0.7 Å of both atoms' shortest: Ir–Zn 10.2 per nm² at 2.49–2.75 Å, Ir–Te 15.3 per nm² at 2.59–2.76 Å, Ir–Cd 10.2 per nm² at 2.76–2.99 Å", "structure": {"cell_A": [[0.0, 8.861, 0.0], [-8.861, 0.0, 0.0], [0.0, 0.0, 48.0]], "symbols": "Zn Te Te Cd Cd Te Te Zn Zn Te Te Cd Cd Te Te Zn Zn Te Te Cd Cd Te Te Zn Zn Te Te Cd Cd Te Te Zn Zn Te Te Cd Cd Te Te Zn Zn Te Te Cd Cd Te Te Zn Zn Te Te Cd Cd Te Te Zn Zn Te Te Cd Cd Te Te Zn Hf Ir Ir Ir Hf Ir Ir Ir Hf Ir Ir Ir Hf Ir Ir Ir Hf Ir Ir Ir Hf Ir Ir Ir Hf Ir Ir Ir Hf Ir Ir Ir Hf Ir Ir Ir Hf Ir Ir Ir Hf Ir Ir Ir Hf Ir Ir Ir Hf Ir Ir Ir Hf Ir Ir Ir Hf Ir Ir Ir", "substrate_atoms": 64, "positions_from_the_learned_potential_A": [[-6.64, 2.22, 7.07], [-6.64, 4.67, 7.07], [-2.21, 4.21, 7.07], [-8.85, 8.86, 8.85], [-8.85, 4.43, 8.85], [-0.01, 6.64, 10.6], [-8.85, 2.21, 10.59], [-6.65, 2.22, 12.04], [-6.65, 6.65, 12.04], [-6.65, 4.43, 13.51], [-2.22, 4.43, 13.51], [0.0, 0.0, 15.23], [0.0, 4.43, 15.23], [0.0, 6.65, 16.96], [0.0, 2.22, 16.96], [-6.65, 2.22, 18.43], [-6.65, 6.65, 18.43], [-6.65, 4.43, 19.89], [-2.22, 4.43, 19.89], [0.0, 0.0, 21.62], [0.0, 4.43, 21.62], [0.0, 6.65, 23.34], [0.0, 2.22, 23.34], [-6.65, 2.22, 24.81], [-6.65, 6.65, 24.81], [-6.3, 4.42, 26.18], [-2.29, 4.42, 26.31], [-6.99, 8.54, 29.12], [-8.64, 4.37, 27.57], [-1.45, 7.06, 29.48], [-0.33, 1.89, 28.96], [-7.6, 5.85, 29.6], [-2.21, 6.65, 7.07], [-2.21, 0.24, 7.07], [-6.64, 8.64, 7.07], [-4.42, 4.43, 8.85], [-4.42, 8.86, 8.85], [-4.44, 2.21, 10.6], [-4.42, 6.64, 10.59], [-2.22, 6.65, 12.04], [-2.22, 2.22, 12.04], [-2.22, 0.0, 13.51], [-6.65, 0.0, 13.51], [-4.43, 4.43, 15.23], [-4.43, 0.0, 15.23], [-4.43, 2.22, 16.96], [-4.43, 6.65, 16.96], [-2.22, 6.65, 18.43], [-2.22, 2.22, 18.43], [-2.22, 0.0, 19.89], [-6.65, 0.0, 19.89], [-4.43, 4.43, 21.62], [-4.43, 0.0, 21.62], [-4.43, 2.22, 23.34], [-4.43, 6.65, 23.34], [-2.22, 6.65, 24.81], [-2.22, 2.22, 24.81], [-1.94, 0.0, 26.22], [-6.76, 8.84, 26.31], [-2.53, 4.12, 29.15], [-4.26, 8.69, 27.65], [-5.88, 2.63, 29.5], [-4.81, 6.16, 28.98], [-3.16, 1.42, 29.59], [-2.36, 4.22, 40.93], [-8.56, 3.33, 40.93], [-0.59, 5.1, 39.04], [-1.47, 2.45, 39.04], [-2.37, 4.22, 37.04], [-8.56, 3.33, 37.08], [-0.59, 5.09, 35.12], [-1.48, 2.45, 35.11], [-2.34, 4.25, 33.16], [-8.56, 3.32, 33.13], [-0.57, 5.07, 31.19], [-1.48, 2.44, 31.25], [-7.68, 5.99, 40.93], [-5.02, 5.1, 40.93], [-5.91, 6.88, 39.04], [-6.79, 4.22, 39.04], [-7.68, 5.99, 37.04], [-5.02, 5.1, 37.08], [-5.9, 6.88, 35.11], [-6.79, 4.22, 35.11], [-7.71, 6.03, 33.18], [-5.04, 5.1, 33.13], [-5.91, 6.9, 31.26], [-6.8, 4.2, 31.32], [-0.59, 0.67, 40.93], [-6.79, 8.65, 40.93], [-7.68, 1.56, 39.04], [-8.56, 7.76, 39.04], [-0.59, 0.68, 37.04], [-6.79, 8.65, 37.08], [-7.68, 1.56, 35.12], [-8.56, 7.77, 35.12], [-0.6, 0.67, 33.17], [-6.78, 8.66, 33.13], [-7.7, 1.54, 31.15], [-8.54, 7.76, 31.26], [-5.91, 2.45, 40.93], [-3.24, 1.56, 40.93], [-4.13, 3.33, 39.04], [-5.02, 0.67, 39.04], [-5.91, 2.45, 37.04], [-3.25, 1.56, 37.08], [-4.14, 3.34, 35.11], [-5.01, 0.67, 35.12], [-5.9, 2.4, 33.17], [-3.25, 1.58, 33.15], [-4.13, 3.33, 31.27], [-5.04, 0.64, 31.15], [-4.14, 7.76, 40.93], [-1.47, 6.87, 40.93], [-2.36, 8.65, 39.04], [-3.24, 5.99, 39.04], [-4.14, 7.76, 37.04], [-1.48, 6.88, 37.08], [-2.36, 8.64, 35.1], [-3.25, 5.99, 35.11], [-4.12, 7.75, 33.16], [-1.48, 6.86, 33.13], [-2.38, 8.65, 31.31], [-3.27, 6.0, 31.16]], "relaxed_positions_A": [[-6.64, 2.22, 7.07], [-6.64, 4.67, 7.07], [-2.21, 4.21, 7.07], [-8.85, 8.86, 8.85], [-8.85, 4.43, 8.85], [-0.01, 6.64, 10.6], [-8.85, 2.21, 10.59], [-6.65, 2.22, 12.04], [-6.65, 6.65, 12.04], [-6.65, 4.43, 13.51], [-2.22, 4.43, 13.51], [0.0, 0.0, 15.23], [0.0, 4.43, 15.23], [0.0, 6.65, 16.96], [0.0, 2.22, 16.96], [-6.65, 2.22, 18.43], [-6.65, 6.65, 18.43], [-6.65, 4.43, 19.89], [-2.22, 4.43, 19.89], [0.0, 0.0, 21.62], [0.0, 4.43, 21.62], [0.0, 6.65, 23.34], [0.0, 2.22, 23.34], [-6.65, 2.22, 24.81], [-6.65, 6.65, 24.81], [-6.3, 4.42, 26.18], [-2.35, 4.43, 26.31], [-6.98, 8.52, 29.17], [-8.67, 4.36, 27.51], [-1.45, 7.05, 29.49], [-0.34, 1.91, 28.98], [-7.61, 5.84, 29.62], [-2.21, 6.65, 7.07], [-2.21, 0.24, 7.07], [-6.64, 8.64, 7.07], [-4.42, 4.43, 8.85], [-4.42, 8.86, 8.85], [-4.44, 2.21, 10.6], [-4.42, 6.64, 10.59], [-2.22, 6.65, 12.04], [-2.22, 2.22, 12.04], [-2.22, 0.0, 13.51], [-6.65, 0.0, 13.51], [-4.43, 4.43, 15.23], [-4.43, 0.0, 15.23], [-4.43, 2.22, 16.96], [-4.43, 6.65, 16.96], [-2.22, 6.65, 18.43], [-2.22, 2.22, 18.43], [-2.22, 0.0, 19.89], [-6.65, 0.0, 19.89], [-4.43, 4.43, 21.62], [-4.43, 0.0, 21.62], [-4.43, 2.22, 23.34], [-4.43, 6.65, 23.34], [-2.22, 6.65, 24.81], [-2.22, 2.22, 24.81], [-1.92, 0.02, 26.23], [-6.76, 8.85, 26.33], [-2.49, 4.11, 29.19], [-4.25, 8.62, 27.65], [-5.88, 2.58, 29.53], [-4.83, 6.11, 29.04], [-3.14, 1.39, 29.61], [-2.36, 4.21, 40.94], [-8.56, 3.32, 40.94], [-0.58, 5.1, 39.05], [-1.47, 2.44, 39.05], [-2.36, 4.21, 37.04], [-8.56, 3.33, 37.09], [-0.58, 5.1, 35.13], [-1.47, 2.44, 35.13], [-2.34, 4.23, 33.2], [-8.56, 3.33, 33.14], [-0.58, 5.08, 31.23], [-1.47, 2.44, 31.28], [-7.68, 5.99, 40.94], [-5.01, 5.1, 40.94], [-5.9, 6.87, 39.05], [-6.78, 4.21, 39.05], [-7.68, 5.99, 37.04], [-5.02, 5.1, 37.09], [-5.91, 6.86, 35.13], [-6.79, 4.21, 35.13], [-7.7, 6.01, 33.21], [-5.02, 5.1, 33.14], [-5.9, 6.92, 31.3], [-6.79, 4.2, 31.33], [-0.59, 0.67, 40.94], [-6.79, 8.64, 40.94], [-7.67, 1.55, 39.05], [-8.56, 7.76, 39.05], [-0.59, 0.67, 37.04], [-6.79, 8.64, 37.09], [-7.68, 1.56, 35.14], [-8.56, 7.76, 35.13], [-0.6, 0.67, 33.2], [-6.79, 8.67, 33.15], [-7.71, 1.53, 31.19], [-8.55, 7.76, 31.3], [-5.9, 2.44, 40.94], [-3.24, 1.55, 40.94], [-4.13, 3.33, 39.05], [-5.01, 0.67, 39.05], [-5.91, 2.44, 37.04], [-3.24, 1.55, 37.09], [-4.13, 3.33, 35.13], [-5.02, 0.67, 35.14], [-5.9, 2.41, 33.2], [-3.26, 1.58, 33.14], [-4.13, 3.34, 31.28], [-5.02, 0.65, 31.19], [-4.13, 7.76, 40.94], [-1.47, 6.87, 40.94], [-2.36, 8.64, 39.05], [-3.24, 5.98, 39.05], [-4.13, 7.76, 37.04], [-1.47, 6.87, 37.09], [-2.36, 8.64, 35.13], [-3.25, 5.98, 35.13], [-4.13, 7.75, 33.2], [-1.48, 6.85, 33.16], [-2.37, 8.63, 31.34], [-3.26, 6.0, 31.22]], "largest_force_eV_per_A": 0.028}, "notes_on_the_results": {"known_limit": "Against measurements of liquid metals on crystals with a gap, this method's works of separation did worse than predicting no change. They are those of ideal, clean faces, and can be many times the measured ones, above all on diamond, SiC and nitrides. ", "warnings": ["CdZnTe₂'s bare levels, and so the dipole, are those of its partly filled plane, and may be far from a real surface's. So may the line-up, where the crystals hardly bond.", "The joined cell has rearranged, moving an atom of Cd in CdZnTe₂ by 2.3 Å, and another search could end elsewhere.", "Alone, the slab of CdZnTe₂ has rearranged, moving an atom of Zn by 1.4 Å. Its bare levels are that slab's, and the work is measured against it."]}, "run_times": ["structure search with the learned potential PET-MAD and D3 (124 atoms): 316 s on 16 vCPUs (AMD EPYC).", "r²SCAN+rVV10 potentials and edges of a bulk crystal in our DFT code (4 atoms): 5 s on 16 vCPUs (AMD EPYC).", "HSE06 band edges of a bulk crystal in our DFT code (4 atoms): 8 s on 16 vCPUs (AMD EPYC).", "r²SCAN+rVV10 relaxation of a slab in our DFT code, 5 runs (60 to 124 atoms): 27 to 570 s each on 16 vCPUs (AMD EPYC, Intel Xeon).", "r²SCAN+rVV10 single point of a slab in our DFT code, 2 runs (124 atoms): 349 to 459 s each on 60 vCPUs (Intel Xeon).", "r²SCAN+rVV10 single point of a slab in our DFT code, 3 runs (60 to 64 atoms): 37 to 106 s each on 16 vCPUs (AMD EPYC)."]}